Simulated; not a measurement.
{"reaction": "MoO2Br2 + SiH4 → MoO(SiH3)(OH)Br2", "what": "Addition in the gas: the H–SiH3 bond of SiH4 adds across Mo=O, with SiH3 going to Mo.", "about": "One reaction of two uncharged molecules in the gas. The first is a precursor for atomic layer or chemical vapour deposition, a fragment of one or the product of its earlier exchanges, and the other a co-reactant, etchant, by-product or radical that it may meet. Such reactions run where doses overlap, and are only analogues of those on a surface. The reaction was listed by rule, so the same pair may react faster in another way, and its molecules may never have been made. Each is taken as a monomer, though some, such as BH3 and many of Al's, dimerise. Formulas show which atoms are joined, and no multiple bonds.", "method": {"program": "PySCF 2.15.1, in Gaussian basis sets with density fitting. Elements beyond Kr have scalar-relativistic core potentials, and lighter ones no relativity.", "search": "The learned potential OrbMol-v2 searched each molecule's shapes, conformers and spins. It sought the path from random guesses with the bonds half made, and by drawing the free molecules together, and followed each saddle down on both sides. Isomers of one complex are taken to interconvert freely.", "structures": "The lowest few forms of each molecule and the lowest path's saddles were relaxed in ωB97X-D3(BJ), in def2-TZVP with def2-SVP on C and H. So were that path's intermediates, and the reactants' complex and the deepest one where the potential binds them by over 34 kJ/mol, in one whole spin. That functional also gave the harmonic vibrations (by finite differences), the dipoles, the Mayer bond orders and the Hirshfeld charges, whose free atoms are spherical, spin-restricted Hartree–Fock ones.", "energies": "Single points on those structures in def2-TZVPD, with no counterpoise correction. ωB97M-V is the main method, and each molecule has the spin that is lowest in it. Open shells are unrestricted, and so is a singlet saddle, pair's complex or molecule with a partly filled d shell, where ωB97X-D3(BJ) finds that lower. Those states were tested for stability only in that functional, from which the others start. The d⁰ molecules of Cr, Ru and Os were tested too, unless a doubt says otherwise, but are taken as open shells only where all four functionals prefer that by 8 kJ/mol or more, since exact exchange favours it. Other singlet molecules are restricted and untested. r²SCAN has no exact exchange, and usually puts barriers too low. Spin–orbit coupling is left out, but for the levels of free O, OH and halogen atoms, which are from separate first-order PBE0 runs in our DFT code.", "CCSD(T)": "On restricted Hartree–Fock orbitals with a frozen core, in def2-TZVPP, plus MP2's change on going to def2-QZVPP. It isn't extrapolated to a complete basis. Transition metals' outer s and p shells, and the d shells of Ga to Br and In to I, are correlated in these valence bases with no counterpoise correction, which overbinds their saddles and complexes (by up to 26 kJ/mol, or 39%, in a few tests in MP2).", "thermal_terms": "Ideal gases at 1 bar, of rigid rotors with unscaled harmonic vibrations, each in one conformer. The entropy of modes under about 100 cm⁻¹ is damped by Grimme's formula. All the methods share these terms.", "rates": "Transition-state theory from the free reactants over each saddle, with Eckart's tunnelling. That is in series with their meeting, as hard spheres 5 Å across, and with the products' parting, by detailed balance with such a meeting (or for a single product, with its falling apart at kT/h). They're forward rates, in the limit of high pressure, with any complex in a steady state. An error of 10 kJ/mol changes one eightfold at 300 °C. The shared entropies' error can be tenfold too, and isn't in the spread."}, "known_errors": ["Against measurements on small molecules, ωB97M-V missed three of our five marks. Its reaction enthalpies are off by 7 kJ/mol on average (8%) in 27 cases with no transition metal, which passed, and by 20 (24%) in 14 with one, which missed. Its 16 rates of abstraction are off threefold on average, which passed. Its 12 other rates are off twentyfold, and their changes between like cases by 106%, which missed. The worst are its only two of transition metals: Ti(NMe2)4 with NH3 is ten million times too slow, for no known reason, and Fe(CO)4 with H2, which changes spin, 20,000 times too fast. Its 20 activation energies are off by 7 kJ/mol (42%), which missed. In that order CCSD(T), which lacks that Ti case, is off by 6%, 16%, elevenfold, eightfold and 21%. Four more cases have no calculated rate. Nearly all the rates are of silanes and germanes, and none is of Mo, W, Ru, Rh or Ir, nor of an exchange between centres, a silylation, an addition to an oxo or a transfer of O.", "In 47 random cases with a rate, most of them small, a separate search from other random starts gave one over ten times higher in 1 (2%), by 300,000 times, and over ten times lower in 2.", "DFT refines only the potential's lowest saddle for a stage, unless that fails. "], "molecules": {"MoO2Br2": {"spin": "singlet", "charges_e": ["Mo +0.83"], "dipole_D": 1.25, "symmetry_number": 2}, "SiH4": {"spin": "singlet", "reacting_bonds": ["H–Si 1.48 Å, order 0.96"], "dipole_D": 0.0, "symmetry_number": 12}, "MoO(SiH3)(OH)Br2": {"spin": "singlet", "reacting_bonds": ["Mo–Si 2.57 Å, order 0.86", "H–O 0.97 Å, order 0.94"], "charges_e": ["Mo +0.70"], "dipole_D": 1.37, "symmetry_number": 1}}, "the_parted_bond_in_the_product": "H–Si 4.58 Å, order 0.00", "reaction_enthalpy_at_298_K_kJ_mol": {"ωB97M-V": 27.2, "PW6B95-D3(BJ)": 31.1, "PBE0-D3(BJ)": 26.2, "r²SCAN-D4": 52.9, "CCSD(T)": 45.9, "range": "26.7 kJ/mol, 73% of their mean size", "signs": "agree"}, "of_which_zero_point_kJ_mol": 13.8, "reaction_entropy_at_298_K_J_mol_K": -134.8, "ωB97M-V_reaction_free_energy_at_1_bar_kJ_mol": {"100 °C": 77.7, "200 °C": 91.3, "300 °C": 104.5, "400 °C": 117.5}, "paths": [{"whole_spin": "singlet", "tries": 192, "path": "The lowest found. A lower one may exist.", "stages": [{"saddle_between": "the reactants' complex and the product, by descents in DFT", "imaginary_mode_cm-1": "1491i", "enthalpy_over_the_free_reactants_at_298_K_kJ_mol": {"ωB97M-V": 174.9, "PW6B95-D3(BJ)": 167.1, "PBE0-D3(BJ)": 155.3, "r²SCAN-D4": 167.4, "CCSD(T)": 174.1, "range": "19.6 kJ/mol, 12% of their mean size", "signs": "agree"}, "of_which_zero_point_kJ_mol": 0.3, "entropy_at_298_K_J_mol_K": -140.9, "parting": ["H–Si 1.88 Å, order 0.26"], "forming": ["Mo–Si 2.73 Å, order 0.67", "H–O 1.27 Å, order 0.40"], "other_bonds_between_the_two": ["Mo–H 1.84 Å, order 0.25"], "charge_on_the_first_reactants_atoms_e": -0.12, "structure_Å": "Mo 0.00 0.00 0.00; Br -2.15 1.10 0.13; Br -1.18 -1.69 -1.37; O 1.21 1.12 -0.60; O 0.36 -0.46 1.55; Si 1.78 -1.93 -0.76; H 1.74 -2.23 -2.20; H 1.21 -2.97 0.11; H 1.65 -0.05 -0.81; H 3.18 -1.65 -0.33"}]}], "rates": {"°C": [100, 200, 300, 400], "log10_rate_constant_cm3_per_molecule_and_s": {"ωB97M-V": [-37.4, -32.5, -29.1, -26.6], "PW6B95-D3(BJ)": [-36.3, -31.6, -28.4, -26.0], "PBE0-D3(BJ)": [-34.7, -30.3, -27.3, -25.1], "r²SCAN-D4": [-36.4, -31.6, -28.4, -26.0], "CCSD(T)": [-37.3, -32.4, -29.0, -26.6], "range": [2.7, 2.2, 1.8, 1.5]}, "ωB97M-V_log10_chance_per_collision": [-28.0, -23.1, -19.8, -17.4], "ωB97M-V_limited_at_300_°C_by": "a saddle", "ωB97M-V_tunnelling_factor_at_the_highest_saddle": [6.9, 2.8, 1.9, 1.6]}, "doubts": ["A single product has to lose its energy in collisions, so at a reactor's low pressure the rate can be far lower, or the product may fall apart in another way."], "run_times": ["search over shapes, conformers and spins, with the learned potential OrbMol-v2, 3 runs (5 to 10 atoms): 13 to 34 s each on 4 vCPUs (AMD EPYC, Intel Xeon).", "ωB97X-D3(BJ) relaxations and vibrations, and single points in four functionals, in PySCF, 2 runs (5 to 10 atoms): 280 to 1,044 s each on 8 vCPUs (AMD EPYC).", "ωB97X-D3(BJ) relaxations and vibrations, and single points in four functionals, in PySCF (5 atoms): 24 s on 4 vCPUs (AMD EPYC).", "search for a reaction's path, with the learned potential OrbMol-v2, 2 runs (10 atoms): 220 to 329 s each on 16 vCPUs (AMD EPYC).", "ωB97X-D3(BJ) saddle search and vibrations, and single points in four functionals, in PySCF (10 atoms): 1,816 s on 8 vCPUs (AMD EPYC).", "CCSD(T) in a triple-zeta basis, and MP2 in that and a quadruple-zeta one, in PySCF, 2 runs (10 atoms): 2,232 to 2,367 s each on 16 vCPUs (AMD EPYC, Intel Xeon).", "CCSD(T) in a triple-zeta basis, and MP2 in that and a quadruple-zeta one, in PySCF (5 atoms): 796 s on 8 vCPUs (AMD EPYC).", "CCSD(T) in a triple-zeta basis, and MP2 in that and a quadruple-zeta one, in PySCF (5 atoms): 38 s on 4 vCPUs (AMD EPYC)."]}